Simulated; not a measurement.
{"series": "Local modes of N_P–v_P in zinc-blende GaP, by charge", "what_changes": "the charge", "about": "These values are gathered from the members' own records, and the series may have further members that aren't given here. A pair of members is compared in the methods that have both. The methods disagree on it if two put it in opposite orders, each by more than any stated margin, and it's otherwise too close to tell if one is within that margin. Signs are counted likewise. A percentage is null where the mean size is within the margin. Agreement between methods doesn't show that they're right.", "quantities": [{"quantity": "the harmonic wavenumber of the highest local vibrational mode of the defect's light atoms and their neighbours, in cm⁻¹", "methods_and_checks": ["Plane-wave PAW DFT in VASP, by finite displacements, in cells of 64 to 224 sites. Each method relaxes the defect itself, on one fixed lattice. A mode counts as local only outside the host's phonon bands, so a defect with none may still vibrate faster than one whose mode lies in a gap between them. Another method's value is for the mode that is highest in r²SCAN, though it may not be that method's own highest. It's r²SCAN's value times their ratio, which may be from a smaller cell or fewer k-points. A small v is a vacancy. For modes of heavier atoms, r²SCAN passed a check against 45 measured lines in semiconductors, with none in an oxide. It found no mode for one. Its harmonic values of the rest were 2.0% off on average and 9% at worst, and its changes between defects in one host were 8% off, with the right sign in 269 of the 270 that were over 3%. HSE06 was about 2% off, and PBEsol and RPBE 3 to 4% too low."], "members": [{"member": "-1", "note": "In r²SCAN it lies 26% above the host's phonon bands. The light atom with the largest share is N (92%), which is nearest to Ga at 2.04 Å and Ga at 2.05 Å.", "r²SCAN": 501.0, "HSE06": 512.0, "PBEsol": 488.0, "RPBE": 487.0}, {"member": "+1", "note": "In r²SCAN it lies 38% above the host's phonon bands. The light atom with the largest share is N (91%), which is nearest to Ga at 1.97 Å and Ga at 2.08 Å.", "r²SCAN": 548.0, "HSE06": 555.0, "PBEsol": 531.0, "RPBE": 529.0}, {"member": "+3", "note": "In r²SCAN it lies 42% above the host's phonon bands. The light atom with the largest share is N (91%), which is nearest to Ga at 1.95 Å and Ga at 2.07 Å.", "r²SCAN": 564.0, "HSE06": 573.0, "PBEsol": 544.0, "RPBE": 548.0}], "agreement": {"margin": 10.0, "all methods": {"on_each_member's_sign": {"agree": 3, "disagree": 0}, "on_each_pair's_order": {"agree": 3, "disagree": 0}}, "HSE06 against r²SCAN": {"on_each_member's_sign": {"agree": 3, "disagree": 0}, "on_each_pair's_order": {"agree": 3, "disagree": 0}, "mean_difference": 9.0, "mean_absolute_difference_as_percent_of_the_mean_size": 1.7, "mean_absolute_difference_in_changes_between_members_as_percent_of_their_mean_size": 6.3}, "PBEsol against r²SCAN": {"on_each_member's_sign": {"agree": 3, "disagree": 0}, "on_each_pair's_order": {"agree": 3, "disagree": 0}, "mean_difference": -16.7, "mean_absolute_difference_as_percent_of_the_mean_size": 3.1, "mean_absolute_difference_in_changes_between_members_as_percent_of_their_mean_size": 11.1}, "RPBE against r²SCAN": {"on_each_member's_sign": {"agree": 3, "disagree": 0}, "on_each_pair's_order": {"agree": 3, "disagree": 0}, "mean_difference": -16.3, "mean_absolute_difference_as_percent_of_the_mean_size": 3.0, "mean_absolute_difference_in_changes_between_members_as_percent_of_their_mean_size": 7.9}}}]}